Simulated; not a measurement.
{"series": "Adsorption of SiI4 on α-Al₂O₃(0001)", "what_changes": "how the surface is ended", "about": "These values are gathered from the members' own records, and the series may have further members that aren't given here. A pair of members is compared in the methods that have both. The methods disagree on it if two put it in opposite orders, each by more than any stated margin, and it's otherwise too close to tell if one is within that margin. Signs are counted likewise. A percentage is null where the mean size is within the margin. Agreement between methods doesn't show that they're right.", "quantities": [{"quantity": "adsorption energy, in eV", "methods_and_checks": ["Plane-wave PAW DFT, with one adsorbate in a periodic slab's cell. A learned potential proposed the poses, r²SCAN+rVV10 relaxed the best, and the other functionals took its lowest structure, which they relaxed again on metals and left as it was elsewhere, so another form may be lower in them. Each value is for the lowest structure found in which the adsorbate stays whole, counted from the clean slab and the free adsorbate, and is negative for binding. A member that reacted in every start, or in effect in its lowest structure, is missing. Reactions weren't searched for and no barrier was calculated, so a member with no remark on a lower product may be only metastable too. Members can also differ in their cell, as each one's coverage shows, and unlike surfaces in their slab's thickness and in how fully they're ended."], "members": [{"member": "bare α-Al₂O₃(0001)", "note": "0.7 per nm²; I bonded to the surface's Al at 2.98 Å; the search also met a lower product of a reaction, at -2.99 eV in r²SCAN+rVV10; its class is unchecked against measurements", "r²SCAN+rVV10": -1.06, "rev-vdW-DF2": -0.94, "RPBE-D3": -1.0, "HSE06-D3": -1.5, "ωB97M-V": -1.09}, {"member": "fluorinated α-Al₂O₃(0001), with 15.3 bridging F per nm²", "note": "0.7 per nm²; no bond to the surface; its class is unchecked against measurements", "r²SCAN+rVV10": -0.43, "rev-vdW-DF2": -0.38, "RPBE-D3": -0.48, "HSE06-D3": -0.72, "ωB97M-V": -0.49}, {"member": "hydroxylated α-Al₂O₃(0001), with 15.3 bridging OH per nm²", "note": "0.7 per nm²; hydrogen-bonded; its class is unchecked against measurements", "r²SCAN+rVV10": -0.61, "rev-vdW-DF2": -0.56, "RPBE-D3": -0.69, "HSE06-D3": -0.9, "ωB97M-V": -0.68}], "agreement": {"margin": 0.05, "all methods": {"on_each_member's_sign": {"agree": 3, "disagree": 0}, "on_each_pair's_order": {"agree": 3, "disagree": 0}}, "rev-vdW-DF2 against r²SCAN+rVV10": {"on_each_member's_sign": {"agree": 3, "disagree": 0}, "on_each_pair's_order": {"agree": 3, "disagree": 0}, "mean_difference": 0.0733, "mean_absolute_difference_as_percent_of_the_mean_size": 10.5, "mean_absolute_difference_in_changes_between_members_as_percent_of_their_mean_size": 11.1}, "RPBE-D3 against r²SCAN+rVV10": {"on_each_member's_sign": {"agree": 3, "disagree": 0}, "on_each_pair's_order": {"agree": 3, "disagree": 0}, "mean_difference": -0.0233, "mean_absolute_difference_as_percent_of_the_mean_size": 9.0, "mean_absolute_difference_in_changes_between_members_as_percent_of_their_mean_size": 22.2}, "HSE06-D3 against r²SCAN+rVV10": {"on_each_member's_sign": {"agree": 3, "disagree": 0}, "on_each_pair's_order": {"agree": 3, "disagree": 0}, "mean_difference": -0.34, "mean_absolute_difference_as_percent_of_the_mean_size": 48.6, "mean_absolute_difference_in_changes_between_members_as_percent_of_their_mean_size": 23.8}, "ωB97M-V against r²SCAN+rVV10": {"on_each_member's_sign": {"agree": 3, "disagree": 0}, "on_each_pair's_order": {"agree": 3, "disagree": 0}, "mean_difference": -0.0533, "mean_absolute_difference_as_percent_of_the_mean_size": 7.6, "mean_absolute_difference_in_changes_between_members_as_percent_of_their_mean_size": 6.3}}}]}